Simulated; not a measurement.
{"formula": "Gd6IrCl10", "space_group": "P-1", "property": "orbital make-up of the electronic states", "method": {"name": "r²SCAN+rVV10, with Löwdin's projections of the states", "program": "our DFT code", "known_error": "In our tests on 61 crystals, our DFT code and VASP agreed within 0.05 eV on a centre and 1 point on a share nine times in ten, but another choice of orbitals often changes a share by 10 to 60% of itself, and typically moves a centre by 0.1 eV, or by 0.3 for an early metal's d and 0.7 for a metal's p."}, "notes": ["Our DFT code projects the states on free atoms' orbitals, made orthogonal by Löwdin's method, and our own script averages over energy, so counts and shares are approximate.", "A shell's centre is the mean energy of the middle 80% of its filled states, over all its element's atoms, and its marks are the means around their 10% and 90% points. Its count includes its share of the bonds, so a formally empty shell has one too.", "r²SCAN puts Gd's filled 4f states about 3 eV too high, and its empty ones too low.", "Energies are from the valence-band top, and states are counted down to −12 eV, or −17 for Gd 5d and Cl 3p. A shell may have gaps between its marks, so its centre is a mean and needn't be a level. Weight in a distant band can pull a mark far out, and the centre too.", "The shares of the highest filled and the lowest empty state are means over any states that are degenerate with them. Those within 0.3 eV can differ, since a flatter band nearby can outweigh that state.", "The rest of the states lies in shells that aren't named, such as most elements' outer s, or in no orbital, as between the atoms. Most metals' empty p shells aren't projected on, so their neighbours' counts and shares take in part of that weight.", "The d shell of Gd is wide enough to take in part of the neighbours' states, so its weight in the filled states can be too high.", "These states are calculated without spin–orbit coupling, which would split Gd 4f and Ir 5d.", "The remaining notes are on the crystal's structure and ground state.", "r²SCAN+rVV10 can choose the wrong magnetic order, or give one to a crystal that really has none."], "caution": "The crystal's structure or ground state is in some doubt; see the notes after the results.", "values": {"filled_shells": {"Gd 5d": {"electrons_per_atom": 1.7, "centre_eV": -3.61, "lower_mark_eV": -6.7, "upper_mark_eV": -0.3}, "Gd 4f": {"electrons_per_atom": 7.1, "centre_eV": -6.17, "lower_mark_eV": -6.4, "upper_mark_eV": -5.8}, "Ir 5d": {"electrons_per_atom": 7.7, "centre_eV": -3.2, "lower_mark_eV": -3.7, "upper_mark_eV": -2.9}, "Cl 3p": {"electrons_per_atom": 5.4, "centre_eV": -5.9, "lower_mark_eV": -6.9, "upper_mark_eV": -4.9}}, "shares_within_0.3_eV_of_the_valence_band_top_percent": {"Gd 5d": 72, "Gd 4f": 6, "Cl 3p": 6, "the rest": 15}, "shares_within_0.3_eV_of_the_conduction_band_bottom_percent": {"Gd 5d": 67, "Gd 4f": 12, "Cl 3p": 6, "the rest": 15}, "shares_of_the_highest_filled_state_percent": {"Gd 5d": 69, "Gd 4f": 7, "Cl 3p": 7, "the rest": 17}, "shares_of_the_lowest_empty_state_percent": {"Gd 5d": 69, "Gd 4f": 12, "Cl 3p": 6, "the rest": 13}}, "structure": {"cell": {"a": 7.129, "b": 8.873, "c": 8.8, "alpha": 110.61, "beta": 108.24, "gamma": 96.95}, "sites": [["Gd", "2i", 0.018, 0.8925, 0.6861], ["Gd", "2i", 0.1398, 0.7463, 0.0539], ["Gd", "2i", 0.3911, 0.2057, 0.1618], ["Ir", "1a", 0, 0, 0], ["Cl", "2i", 0.0984, 0.836, 0.3745], ["Cl", "2i", 0.1868, 0.6339, 0.7316], ["Cl", "2i", 0.2565, 0.4568, 0.0771], ["Cl", "2i", 0.3789, 0.2895, 0.4809], ["Cl", "2i", 0.4412, 0.0765, 0.8267]], "relaxed_in": "r²SCAN+rVV10", "starting_structure": "a guess, made by putting other elements into another crystal's structure, and relaxing or resizing it with learned potentials"}, "ground_state": {"method": "r²SCAN+rVV10", "program": "our DFT code", "energy_above_hull_meV_per_atom": 20, "magnetic_order": "antiferromagnetic"}, "notes_on_the_results": {"notes": ["The remaining notes are on the crystal's structure and ground state.", "The ground state's band edges weren't searched for again with spin–orbit coupling, so its gap with that may be too wide.", "In r²SCAN+rVV10, a gap as narrow as this crystal's is often half the real one, or less."]}, "run_times": {"this_property": ["Our DFT code, r²SCAN+rVV10 single point with density of states (34 atoms, 60 k-points, 216-point k-mesh for the density of states, spin-polarised): 11 min on 16 vCPUs (AMD EPYC)."]}}